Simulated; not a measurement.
{"material": "Fm-3m CaF₂(110) on Pm-3m CsBr(110)", "family": "junctions of semiconductors and insulators", "design": {"substrate": "CsBr", "film": "CaF2", "fit": 1}, "method": "One abrupt interface between two stoichiometric slabs in vacuum, at 0 K, with the film strained to the substrate. Each crystal was relaxed beforehand in r²SCAN+rVV10 in VASP. The learned potential PET-MAD ranked its faces and endings, and with D3 chose the arrangement, and but for a ferromagnet set the film's thinning and inner displacements and each slab's far face, which DFT holds as they are. r²SCAN+rVV10 in our DFT code (PAW, 480 eV, dipole correction) relaxed up to 6 Å on each side of the interface, and the same atoms of each slab alone, for up to three pairs of endings. The values are those of the pair with the highest work of separation less what its two cuts cost in the potential. Band edges are those of the unstrained bulk crystals in HSE06, plus any spin–orbit shift from r²SCAN in VASP, lined up by the atoms' potentials in each slab's middle, and followed to the interface along any field there.", "check_against_measurements": {"summary": "The valence offsets were compared with published measurements on 103 pairs, whatever face was measured, and the conduction offsets on 40, many of them derived from measured gaps. They were 0.91 and 0.93 eV off (root mean square). Half of the valence offsets were within 0.38 eV, but 19 missed by over 1 eV, and the worst by 3.9 eV. Sorted afterwards, those with a face that is said to be made neutral by a partly filled plane, or with a warning of a field, did no better than predicting no change, and those with a gap of over 6 eV were about 1.2 eV off. The work and the dipole are unchecked. About a fifth of the library was added after this comparison: most of its magnets, ordered alloys and semimetals, every crystal of over 24 atoms, and those with Pr, Nd or a noble gas.", "properties": {"valence offset": {"bar": "missed, with a mean error in a change of 0.92 eV, against a bar of 0.35 and 1.76 for predicting no change", "least_change_taken_as_resolved": "0.95 eV"}, "conduction offset": {"bar": "missed, with a mean error in a change of 0.70 eV, against a bar of 0.35 and 1.42 for predicting no change", "least_change_taken_as_resolved": "0.95 eV"}}}, "known_limit": "Our DFT code often warns that a k-mesh, which is shifted off Γ, lacks the crystal's symmetry. For 107 bulk crystals with that warning, the HSE06 gaps were within 0.1 eV of VASP's. Its effect on the slabs is untested.", "warnings": ["Nothing tests whether the two crystals would react, or whether this interface could be grown. Other faces, endings or oxygen contents can give very different values."], "substrate": {"formula": "CsBr", "space_group": "Pm-3m", "lattice_lengths_A": [4.271, 4.271, 4.271], "face": "(110)", "cells_in_the_ending": 1, "outer_planes_before_relaxing": "CsBr, CsBr at 3.0 Å", "hse06_gap_eV": 5.57, "spin_orbit_coupling_included": true, "bare_ionisation_energy_eV": 6.06, "bare_electron_affinity_eV": 0.49}, "film": {"formula": "CaF2", "space_group": "Fm-3m", "lattice_lengths_A": [5.427, 5.427, 5.427], "face": "(110)", "cells_in_the_ending": 1, "outer_planes_before_relaxing": "CaF₂, CaF₂ at 1.9 Å", "hse06_gap_eV": 9.49, "spin_orbit_coupling_included": false, "bare_ionisation_energy_eV": 8.73, "bare_electron_affinity_eV": -0.76}, "fit": "4 cells of CaF₂(110) on 3 of CsBr(110), with [1-10] along [1-11], in 77.4 Å² and 156 atoms; the film is strained by −3.6% and −3.6% in the plane and +3.3% along its normal", "values": {"valence_offset_eV": -2.52, "conduction_offset_eV": 1.41, "work_of_separation_J_per_m2": 0.32, "shortest_distance_across_A": 2.99, "interface_dipole_eV": 0.16, "alignment": "straddling (type I), with the lower conduction edge in CsBr and the higher valence edge in CsBr"}, "standard_errors": {}, "definitions": {"valence_offset_eV": "The film's valence edge less the substrate's.", "conduction_offset_eV": "The film's conduction edge less the substrate's.", "work_of_separation_J_per_m2": "The energy to part the interface into two relaxed slabs, with the film still strained.", "shortest_distance_across_A": "The shortest distance between an atom of the substrate and one of the film.", "interface_dipole_eV": "How far joining raises the film's levels against the substrate's, from where a common vacuum level puts them."}, "search": ["the learned potential PET-MAD, with D3's dispersion, relaxed 32 placings, and has a work of separation of 0.39 J/m² for this one", "CsBr ends, before relaxing and in one cell of its face, in CsBr, CsBr at 3.0 Å", "CaF₂ ends, before relaxing and in one cell of its face, in CaF₂, CaF₂ at 1.9 Å"], "other_endings": [], "bonding": "shortest distance across 2.99 Å (F–Cs, the film's atom first); contacts within 1.17 times their covalent radii and 0.7 Å of both atoms' shortest: F–Cs 9.0 per nm² at 2.99–3.44 Å, Ca–Br 3.9 per nm² at 3.23–3.33 Å, Ca–Cs 3.9 per nm² at 3.57–3.65 Å", "structure": {"cell_A": [[4.271, 6.04, 0.0], [-8.542, 6.04, 0.0], [0.0, 0.0, 50.4]], "symbols": "Cs Br Cs Br Cs Br Cs Br Cs Br Cs Br Cs Br Cs Br Cs Br Cs Br Cs Br Cs Br Cs Br Cs Br Cs Br Cs Br Cs Br Cs Br Ca F F Ca F F Ca F F Ca F F Ca F F Ca F F Ca F F Ca F F Ca F F Ca F F Ca F F Ca F F Ca F F Ca F F Ca F F Ca F F Ca F F Ca F F Ca F F Ca F F Ca F F Ca F F Ca F F Ca F F Ca F F Ca F F Ca F F Ca F F Ca F F Ca F F Ca F F Ca F F Ca F F Ca F F Ca F F Ca F F Ca F F Ca F F Ca F F Ca F F", "substrate_atoms": 36, "positions_from_the_learned_potential_A": [[-4.27, 9.06, 7.26], [-6.41, 6.04, 7.25], [-4.26, 6.05, 10.27], [-2.14, 9.06, 10.26], [-4.27, 9.06, 13.3], [-2.14, 6.04, 13.3], [-4.27, 6.04, 16.32], [-2.14, 9.06, 16.32], [-4.23, 9.03, 19.34], [-2.17, 6.05, 19.26], [-4.38, 6.14, 22.35], [-2.09, 8.81, 22.39], [0.0, 3.02, 7.26], [2.13, 6.04, 7.25], [-8.53, 6.05, 10.27], [2.13, 3.02, 10.26], [0.0, 3.02, 13.3], [-6.41, 6.04, 13.3], [0.0, 0.0, 16.32], [-6.41, 9.06, 16.32], [-0.04, 3.15, 19.47], [-6.42, 6.05, 19.3], [-8.45, 5.98, 22.22], [-6.32, 9.16, 22.33], [0.0, 9.06, 7.26], [-2.14, 6.04, 7.25], [0.01, 6.05, 10.27], [-2.14, 3.02, 10.26], [0.0, 9.06, 13.3], [2.14, 6.04, 13.3], [0.0, 6.04, 16.32], [-2.14, 3.02, 16.32], [0.03, 9.01, 19.49], [2.17, 6.07, 19.36], [0.34, 6.05, 22.97], [-2.12, 3.27, 22.49], [-0.47, 4.47, 42.97], [-0.48, 2.22, 43.15], [-2.59, 3.7, 43.15], [-3.68, 4.47, 41.22], [-1.52, 5.21, 41.12], [0.58, 3.73, 41.12], [-0.47, 4.47, 39.14], [-0.45, 2.19, 39.17], [-2.63, 3.73, 39.17], [-3.68, 4.47, 37.18], [-1.52, 5.21, 37.18], [0.57, 3.73, 37.18], [-0.48, 4.47, 35.2], [-0.45, 2.19, 35.2], [-2.63, 3.73, 35.2], [-3.68, 4.47, 33.22], [-1.52, 5.21, 33.22], [0.57, 3.73, 33.22], [-0.48, 4.47, 31.24], [-0.45, 2.19, 31.23], [-2.63, 3.73, 31.23], [-3.67, 4.47, 29.28], [-1.51, 5.21, 29.24], [0.58, 3.74, 29.21], [-0.46, 4.5, 27.21], [-0.5, 2.18, 27.26], [-2.58, 3.71, 27.26], [-3.55, 4.38, 25.39], [-1.48, 5.36, 25.24], [0.61, 3.74, 25.27], [-4.74, 7.49, 42.97], [-4.75, 5.24, 43.15], [-6.86, 6.72, 43.15], [0.6, 1.45, 41.22], [-5.79, 8.23, 41.12], [-3.69, 6.75, 41.12], [-4.74, 7.49, 39.14], [-4.72, 5.21, 39.17], [-6.9, 6.75, 39.17], [0.59, 1.45, 37.18], [-5.79, 8.23, 37.18], [-3.7, 6.75, 37.18], [-4.75, 7.49, 35.2], [-4.72, 5.21, 35.2], [-6.9, 6.75, 35.2], [0.59, 1.45, 33.22], [-5.79, 8.23, 33.22], [-3.7, 6.75, 33.22], [-4.75, 7.49, 31.24], [-4.72, 5.21, 31.23], [-6.9, 6.75, 31.23], [0.58, 1.45, 29.29], [-5.8, 8.22, 29.23], [-3.7, 6.76, 29.26], [-4.76, 7.45, 27.25], [-4.65, 5.21, 27.3], [-6.94, 6.73, 27.3], [0.55, 1.48, 25.45], [-5.85, 8.15, 25.35], [-3.7, 6.65, 25.16], [1.67, 7.49, 42.97], [1.65, 5.24, 43.15], [-0.45, 6.72, 43.15], [-1.54, 7.49, 41.22], [0.62, 8.23, 41.12], [2.71, 6.75, 41.12], [1.66, 7.49, 39.14], [1.69, 5.21, 39.17], [-0.5, 6.75, 39.17], [-1.54, 7.49, 37.18], [0.62, 8.23, 37.18], [2.7, 6.75, 37.18], [1.66, 7.49, 35.2], [1.68, 5.21, 35.2], [-0.5, 6.75, 35.2], [-1.54, 7.49, 33.22], [0.62, 8.23, 33.22], [2.7, 6.75, 33.22], [1.66, 7.49, 31.24], [1.68, 5.21, 31.23], [-0.5, 6.75, 31.23], [-1.55, 7.49, 29.28], [0.62, 8.23, 29.23], [2.69, 6.74, 29.23], [1.62, 7.46, 27.22], [1.72, 5.21, 27.23], [-0.54, 6.77, 27.3], [-1.66, 7.62, 25.4], [0.54, 8.14, 25.28], [2.73, 6.62, 25.02], [-2.6, 10.51, 42.97], [-2.62, 8.25, 43.15], [-4.72, 9.74, 43.15], [2.73, 4.47, 41.22], [-3.65, 11.25, 41.12], [-1.56, 9.77, 41.12], [-2.61, 10.51, 39.14], [-2.58, 8.23, 39.17], [-4.77, 9.77, 39.17], [2.73, 4.47, 37.18], [-3.65, 11.25, 37.18], [-1.57, 9.77, 37.18], [-2.61, 10.51, 35.2], [-2.59, 8.23, 35.2], [-4.77, 9.77, 35.2], [2.73, 4.47, 33.22], [-3.65, 11.25, 33.22], [-1.57, 9.77, 33.22], [-2.61, 10.51, 31.24], [-2.59, 8.23, 31.23], [-4.77, 9.77, 31.23], [2.74, 4.46, 29.28], [-3.65, 11.25, 29.25], [-1.56, 9.78, 29.23], [-2.57, 10.53, 27.24], [-2.64, 8.24, 27.28], [-4.73, 9.77, 27.27], [2.78, 4.35, 25.4], [-3.66, 11.3, 25.14], [-1.44, 9.86, 25.37]], "relaxed_positions_A": [[-4.27, 9.06, 7.26], [-6.41, 6.04, 7.25], [-4.26, 6.05, 10.27], [-2.14, 9.06, 10.26], [-4.27, 9.06, 13.3], [-2.14, 6.04, 13.3], [-4.27, 6.04, 16.32], [-2.14, 9.06, 16.32], [-4.25, 9.04, 19.27], [-2.16, 6.05, 19.34], [-4.38, 6.17, 22.28], [-2.1, 8.84, 22.41], [0.0, 3.02, 7.26], [2.13, 6.04, 7.25], [-8.53, 6.05, 10.27], [2.13, 3.02, 10.26], [0.0, 3.02, 13.3], [-6.41, 6.04, 13.3], [0.0, 0.0, 16.32], [-6.41, 9.06, 16.32], [-0.05, 3.13, 19.39], [-6.42, 6.05, 19.32], [-8.47, 5.97, 22.17], [-6.35, 9.16, 22.35], [0.0, 9.06, 7.26], [-2.14, 6.04, 7.25], [0.01, 6.05, 10.27], [-2.14, 3.02, 10.26], [0.0, 9.06, 13.3], [2.14, 6.04, 13.3], [0.0, 6.04, 16.32], [-2.14, 3.02, 16.32], [0.01, 9.02, 19.42], [2.15, 6.07, 19.39], [0.25, 6.03, 22.78], [-2.17, 3.27, 22.5], [-0.46, 4.46, 42.93], [-0.47, 2.2, 43.11], [-2.58, 3.69, 43.11], [-3.67, 4.46, 41.17], [-1.51, 5.2, 41.08], [0.58, 3.72, 41.07], [-0.46, 4.46, 39.1], [-0.44, 2.17, 39.12], [-2.62, 3.72, 39.12], [-3.67, 4.46, 37.13], [-1.51, 5.2, 37.13], [0.58, 3.72, 37.13], [-0.47, 4.46, 35.15], [-0.44, 2.18, 35.15], [-2.62, 3.72, 35.15], [-3.67, 4.46, 33.17], [-1.51, 5.2, 33.17], [0.58, 3.72, 33.17], [-0.47, 4.46, 31.19], [-0.44, 2.18, 31.19], [-2.62, 3.72, 31.19], [-3.66, 4.46, 29.22], [-1.51, 5.19, 29.21], [0.58, 3.73, 29.19], [-0.46, 4.5, 27.18], [-0.48, 2.17, 27.25], [-2.59, 3.69, 27.22], [-3.54, 4.35, 25.33], [-1.48, 5.35, 25.23], [0.61, 3.74, 25.29], [-4.73, 7.48, 42.93], [-4.74, 5.22, 43.11], [-6.85, 6.71, 43.11], [0.6, 1.44, 41.17], [-5.78, 8.22, 41.08], [-3.69, 6.74, 41.07], [-4.74, 7.48, 39.1], [-4.71, 5.19, 39.12], [-6.9, 6.74, 39.12], [0.6, 1.44, 37.13], [-5.78, 8.22, 37.13], [-3.69, 6.74, 37.13], [-4.74, 7.48, 35.15], [-4.71, 5.2, 35.15], [-6.9, 6.74, 35.15], [0.6, 1.44, 33.17], [-5.78, 8.22, 33.17], [-3.69, 6.74, 33.17], [-4.74, 7.48, 31.19], [-4.71, 5.2, 31.19], [-6.9, 6.74, 31.19], [0.59, 1.44, 29.24], [-5.79, 8.21, 29.2], [-3.69, 6.74, 29.23], [-4.75, 7.44, 27.21], [-4.65, 5.2, 27.28], [-6.93, 6.73, 27.28], [0.57, 1.49, 25.42], [-5.84, 8.16, 25.37], [-3.7, 6.63, 25.16], [1.68, 7.48, 42.93], [1.66, 5.22, 43.11], [-0.44, 6.71, 43.11], [-1.53, 7.48, 41.17], [0.63, 8.22, 41.08], [2.72, 6.74, 41.07], [1.67, 7.48, 39.1], [1.7, 5.19, 39.12], [-0.49, 6.74, 39.12], [-1.53, 7.48, 37.13], [0.63, 8.22, 37.13], [2.71, 6.74, 37.13], [1.67, 7.48, 35.15], [1.69, 5.2, 35.15], [-0.49, 6.74, 35.15], [-1.53, 7.48, 33.17], [0.63, 8.22, 33.17], [2.71, 6.74, 33.17], [1.67, 7.48, 31.19], [1.69, 5.2, 31.19], [-0.49, 6.74, 31.19], [-1.53, 7.48, 29.23], [0.63, 8.22, 29.2], [2.7, 6.73, 29.21], [1.64, 7.45, 27.16], [1.72, 5.2, 27.23], [-0.52, 6.76, 27.28], [-1.65, 7.61, 25.36], [0.53, 8.12, 25.26], [2.73, 6.63, 25.09], [-2.6, 10.5, 42.93], [-2.61, 8.24, 43.11], [-4.71, 9.73, 43.11], [2.74, 4.46, 41.17], [-3.65, 11.24, 41.08], [-1.55, 9.76, 41.07], [-2.6, 10.5, 39.1], [-2.57, 8.21, 39.12], [-4.76, 9.76, 39.12], [2.74, 4.46, 37.13], [-3.65, 11.24, 37.13], [-1.56, 9.76, 37.13], [-2.6, 10.5, 35.15], [-2.58, 8.22, 35.15], [-4.76, 9.76, 35.15], [2.74, 4.46, 33.17], [-3.65, 11.24, 33.17], [-1.56, 9.76, 33.17], [-2.6, 10.5, 31.19], [-2.58, 8.22, 31.19], [-4.76, 9.76, 31.19], [2.74, 4.46, 29.22], [-3.65, 11.24, 29.23], [-1.55, 9.76, 29.21], [-2.57, 10.52, 27.2], [-2.63, 8.23, 27.26], [-4.72, 9.77, 27.25], [2.78, 4.36, 25.36], [-3.65, 11.3, 25.15], [-1.43, 9.84, 25.38]], "largest_force_eV_per_A": 0.079}, "notes_on_the_results": {"warnings": ["In the slab of CaF₂, the elements' potentials have shifted from the bulk's by amounts that differ by 0.35 eV, and their mean places its edges."]}, "run_times": ["structure search with the learned potential PET-MAD and D3 (156 atoms): 315 s on 16 vCPUs (AMD EPYC).", "r²SCAN+rVV10 potentials and edges of a bulk crystal in our DFT code, 2 runs (2 to 3 atoms): 4 to 9 s each on 16 vCPUs (Intel Xeon).", "HSE06 band edges of a bulk crystal in our DFT code, 2 runs (2 to 3 atoms): 5 to 6 s each on 16 vCPUs (AMD EPYC, Intel Xeon).", "r²SCAN+rVV10 relaxation of a slab in our DFT code, 3 runs (36 to 156 atoms): 13 to 307 s each on 16 vCPUs (AMD EPYC, Intel Xeon).", "r²SCAN+rVV10 single point of a slab in our DFT code, 3 runs (36 to 156 atoms): 15 to 173 s each on 16 vCPUs (AMD EPYC, Intel Xeon)."]}